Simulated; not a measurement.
{"formula": "SrAt3", "space_group": "P2_1/m", "property": "orbital make-up of the electronic states", "method": {"name": "r²SCAN+rVV10, with Löwdin's projections of the states", "program": "our DFT code", "known_error": "In our tests on 61 crystals, our DFT code and VASP agreed within 0.05 eV on a centre and 1 point on a share nine times in ten, but another choice of orbitals often changes a share by 10 to 60% of itself, and typically moves a centre by 0.1 eV, or by 0.3 for an early metal's d and 0.7 for a metal's p."}, "notes": ["Our DFT code projects the states on free atoms' orbitals, made orthogonal by Löwdin's method, and our own script averages over energy, so counts and shares are approximate.", "A shell's centre is the mean energy of the middle 80% of its filled states, over all its element's atoms, and its marks are the means around their 10% and 90% points. Its count includes its share of the bonds, so a formally empty shell has one too.", "Energies are from the Fermi level, and states are counted down to −17 eV. A shell may have gaps between its marks, so its centre is a mean and needn't be a level. Weight in a distant band can pull a mark far out, and the centre too.", "Densities of states are of both spins, and are converged to about 5%, except beside narrow peaks and in dips. Those at the Fermi level are averaged over about 0.1 eV, so beside a steep edge they take in its tail.", "The rest of the states lies in shells that aren't named, such as most elements' outer s, or in no orbital, as between the atoms. Most metals' empty p shells aren't projected on, so their neighbours' counts and shares take in part of that weight.", "The empty d shell of Sr is projected on for the shares, and not for the counts.", "The d shell of Sr is wide enough to take in part of the neighbours' states, so its weight at the Fermi level can be too high.", "These states are calculated without spin–orbit coupling, which would split At 6p.", "The remaining notes are on the crystal's structure and ground state.", "Nearly all the compounds of At from which the hull is built are copies of like elements' compounds, so a missing competing phase is likelier than usual.", "Spin–orbit coupling, left out unless a result names it, is strong in At. In our r²SCAN tests it raised four astatides' formation energies by 0.2 eV per At atom, lowered KAtF₄'s by as much, and narrowed the astatides' gaps by up to 0.9 eV."], "values": {"filled_shells": {"At 6p": {"electrons_per_atom": 5.4, "centre_eV": -2.48, "lower_mark_eV": -4.0, "upper_mark_eV": -1.4}}, "states_at_the_fermi_level_per_eV_per_atom": 0.11, "mean_states_per_eV_per_atom_in_ranges_from_the_fermi_level": {"−1.5 to 0 eV": 0.36, "−0.3 to 0 eV": 0.11, "0 to 0.3 eV": 0.11, "0 to 1.5 eV": 0.16}, "shares_at_the_fermi_level_percent": {"At 6p": 94, "Sr 4d": 2, "the rest": 4}, "states_at_the_fermi_level_per_eV_per_atom_of_its_element": {"Sr 4d": 0.008, "At 6p": 0.14}}, "structure": {"cell": {"a": 6.683, "b": 4.718, "c": 11.078, "beta": 98.68}, "sites": [["Sr", "2e", 0.2077, 0.25, 0.3299], ["At", "2e", 0.0879, 0.25, 0.8479], ["At", "2e", 0.586, 0.25, 0.8485], ["At", "2e", 0.7365, 0.25, 0.4459]], "relaxed_in": "r²SCAN+rVV10", "starting_structure": "a guess, made by putting other elements into another crystal's structure, with its cell estimated from like compounds, by learned potentials and a fit to DFT's volumes"}, "ground_state": {"method": "r²SCAN+rVV10", "program": "our DFT code", "energy_above_hull_meV_per_atom": 0, "magnetic_order": "none"}, "notes_on_the_results": {"notes": ["Within 1.5 eV of the Fermi level the density of states, per eV and atom and averaged over about 0.1 eV, is highest (1.87) at the lower end of that range. Within 1.5 eV of the Fermi level it is lowest (0.11) at the Fermi level.", "The remaining notes are on the crystal's structure and ground state.", "Spin–orbit coupling takes the ground state's density of states at the Fermi level from 0.11 to 0.13 per eV per atom."]}, "run_times": {"this_property": ["Our DFT code, r²SCAN+rVV10 single point with density of states, 2 runs (8 atoms, 192 k-points, 840-point k-mesh for the density of states): 79 s to 1.7 min each on 16 vCPUs (Intel Xeon).", "Of these, the runs added for the analysis of the shells (methods run: r²SCAN+rVV10) used 27 vCPU-minutes.", "Of these, the runs added for the analysis of the Fermi level (methods run: r²SCAN+rVV10) used 21 vCPU-minutes.", "A calculation may also rest on runs that weren't added for it."]}}